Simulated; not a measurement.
{"property": "segregation of a dopant, solute or vacancy to a planar fault", "host": "BP", "host_structure": "zinc-blende", "fault": "coherent twin boundary on (1 1 1)", "guest": "Sb on a site of P, neutral", "series": ["Guests on sites of P at the coherent twin boundary on (1 1 1) in zinc-blende BP"], "definition": "A segregation energy is that of the cell with the guest at a site, less that with it at the reference, 8.8 Å from the fault's middle. A negative one means that the fault binds the guest. The twin is a rotated one, which keeps the crystal's polarity. The record is for this charge alone, which needn't be the stable one.", "method": "r²SCAN in VASP 6.6.1, with plane waves and PAW, in a fixed periodic cell of 336 sites, in which the faults lie 18 Å apart and the guest 11.1 Å from its images. The learned potential PET-MAD, which knows no charge, relaxed 24 starts, with the guest or its neighbours pushed off each site. r²SCAN relaxed every atom, from each ideal site, shaken and without symmetry. It took the PAW files P, B and Sb_GW, and our own optimiser moved the atoms. Any Bader charges are critic2's, on VASP's grid, and any moments are within the PAW spheres. The plane waves had a cutoff of 400 eV, with Gaussian smearing of 0.01 eV, and energies are taken to zero width. The k-mesh was 2×2×1, shifted off Γ. Each final structure was run with and without spin, unless it had closed shells and a gap of over 0.4 eV, and the lower state kept. HSE06 and PBEsol repeated the main sites as single points on r²SCAN's structures, at 400 and 400 eV. The structures were scaled by 0.998 for PBEsol, which brings the pure host to that functional's own volume. HSE06 began from r²SCAN's spin, at the one k-point (¼, ¼, ¼) and with a coarser grid for the orbitals, and its energies add r²SCAN's change from those to its own mesh and grid. There is no spin–orbit coupling, and no vibration or temperature. Neighbours are listed out to 2.39 Å, or to 1.22 times the nearest one's distance if that is more. The clean fault's and the perfect crystal's values are from smaller cells, with their own meshes and cutoffs.", "known_errors": "No segregation energy has been checked against a measurement. Wider or longer cells moved ten guests' energies by 0.003 eV (3%) on average, and at most by 0.019. A search with about three times the starts, and harder shakes, changed one of 32 cases drawn at random by over 0.01 eV: an interstitial H, by 0.08. None of those guests had a lone pair. Any checks and tests that are quoted were made in another program, our DFT code, on like cells. On 33 cases in semiconductors, the two programs' segregation energies differed on average by 0.005 eV (2%) in r²SCAN and 0.004 (2%) in HSE06, and at most by 0.04 of 1.5 eV.", "segregation_energy_on_the_site_nearest_the_fault's_middle_eV": {"r2SCAN": -0.127, "HSE06": -0.12, "PBEsol": -0.121}, "agreement": "The methods agree on the sign. They span 0.007, or 6% of their mean size.", "sites": [{"height_ang": 0.99, "segregation_energy_eV": {"r2SCAN": -0.127, "HSE06": -0.12, "PBEsol": -0.121}, "r2SCAN": {"without_the_guest": {"stacking": "hexagonal", "neighbours_ang": "3 B at 1.964, 1 B at 1.986"}, "neighbours_ang": "3 B at 2.168, 1 B at 2.183", "move_off_the_site_ang": 0.01, "bader_charge_e": 0.5, "gap_on_a_mesh_that_misses_the_band_edges_eV": 1.76}}, {"height_ang": -1.65, "segregation_energy_eV": {"r2SCAN": -0.034, "HSE06": -0.03, "PBEsol": -0.029}, "r2SCAN": {"without_the_guest": {"stacking": "cubic", "neighbours_ang": "4 B at 1.963"}, "neighbours_ang": "4 B at 2.167", "move_off_the_site_ang": 0.01, "bader_charge_e": 0.5, "gap_on_a_mesh_that_misses_the_band_edges_eV": 1.75}}, {"height_ang": 3.61, "segregation_energy_eV": {"r2SCAN": 0.005}, "r2SCAN": {"without_the_guest": {"stacking": "cubic", "neighbours_ang": "4 B at 1.961"}, "neighbours_ang": "4 B at 2.163", "move_off_the_site_ang": 0.0, "gap_on_a_mesh_that_misses_the_band_edges_eV": 1.77}}, {"height_ang": -4.26, "segregation_energy_eV": {"r2SCAN": 0.002}, "r2SCAN": {"without_the_guest": {"stacking": "cubic", "neighbours_ang": "4 B at 1.962"}, "neighbours_ang": "4 B at 2.165", "move_off_the_site_ang": 0.0, "bader_charge_e": 0.5, "gap_on_a_mesh_that_misses_the_band_edges_eV": 1.76}}, {"height_ang": -6.88, "segregation_energy_eV": {"r2SCAN": 0.001}, "r2SCAN": {"without_the_guest": {"stacking": "cubic", "neighbours_ang": "4 B at 1.962"}, "neighbours_ang": "4 B at 2.165", "move_off_the_site_ang": 0.0, "bader_charge_e": 0.5, "gap_on_a_mesh_that_misses_the_band_edges_eV": 1.76}}, {"height_ang": 8.84, "role": "the reference", "stands_at_eV": 0.0, "r2SCAN": {"without_the_guest": {"stacking": "cubic", "neighbours_ang": "4 B at 1.962"}, "neighbours_ang": "4 B at 2.165", "move_off_the_site_ang": 0.0, "bader_charge_e": 0.5, "gap_on_a_mesh_that_misses_the_band_edges_eV": 1.77}}], "change_in_the_fault's_energy_for_each_percent_of_those_sites_mJ_per_m2": {"about": "It's an estimate for dilute guests spread at random, with no segregation. One part sums the energies on the 4 atomic planes of P nearest the fault, and is uncertain by about 0.4, from the reference alone. The other is from the fault's own stress, as each per cent changes the lattice by +0.157%, taken as alike along all axes.", "r2SCAN": -0.6, "its_parts": {"from_the_sites": -2.8, "from_the_lattice": 2.2}}, "relaxation_volume_at_the_reference_from_the_cell's_pressure_r2SCAN_ang3": 11.0, "clean_fault_r2SCAN": {"energy_mJ_per_m2": 18.8, "expansion_along_the_normal_ang": 0.023, "volume_for_each_site_ang3": 11.65}, "perfect_crystal_r2SCAN": {"space_group": "F-43m (216)", "unstrained_cell_to_which_the_indices_refer": {"a_ang": 4.532, "b_ang": 4.532, "c_ang": 4.532, "alpha": 90.0, "beta": 90.0, "gamma": 90.0}, "bulk_modulus_at_fixed_shape_and_sites_GPa": 170, "unstrained_gap_on_its_own_denser_mesh_eV": 1.44}, "structures_r2SCAN": {"about": "The atoms are those nearest the guest, in Å from it, with z along the fault's normal.", "cell_ang": [[9.614, -5.551, 0.0], [0.0, 11.101, 0.0], [0.0, 0.0, 36.678]], "at_a_height_of_0.99_ang": ["Sb 0.000 0.000 0.000", "B 1.766 1.019 0.736", "B 0.000 -2.039 0.736", "B -1.766 1.019 0.736", "B 0.000 -0.001 -2.183", "P 1.637 2.806 0.019", "P 3.249 0.014 0.019", "P 1.612 -2.821 0.019", "P -3.249 0.014 0.019", "P -1.637 2.806 0.019", "P -1.612 -2.821 0.019", "P 1.632 0.942 2.663", "P 0.000 -1.885 2.663", "P -1.632 0.942 2.663", "P 1.617 0.933 -2.679", "P 0.000 -1.868 -2.679", "P -1.618 0.933 -2.679"], "at_the_reference": ["Sb 0.000 0.000 0.000", "B 1.766 1.019 0.725", "B 0.000 -2.039 0.725", "B -1.766 1.019 0.726", "B 0.001 0.000 -2.168", "P 1.634 2.806 0.009", "P -3.247 0.011 0.009", "P -1.634 2.806 0.009", "P 3.248 0.011 0.009", "P -1.613 -2.819 0.009", "P 1.614 -2.818 0.009", "P -1.616 -0.934 -2.665", "P 1.617 -0.934 -2.665", "P 0.001 1.867 -2.665", "P 1.633 0.943 2.653", "P 0.000 -1.887 2.653", "P -1.633 0.943 2.654"]}, "run_times": ["r²SCAN relaxation of the perfect crystal, in VASP (2 atoms): 55 s on 16 vCPUs (Intel Xeon).", "r²SCAN relaxation of a fault, with single points of it and of the perfect crystal, in VASP (28 atoms): 239 s on 32 vCPUs (AMD EPYC).", "a search of a guest's sites and forms on the learned potential PET-MAD (336 atoms): 215 s on 16 vCPUs (AMD EPYC).", "r²SCAN runs of the wide cell without a guest, in VASP, 2 runs (336 atoms): 811 to 25,003 s each on 32 vCPUs (AMD EPYC).", "r²SCAN relaxation and single point of a guest at one site, in VASP, 6 runs (336 atoms): 3,350 to 6,625 s each on 32 vCPUs (AMD EPYC, Intel Xeon).", "HSE06 single points on r²SCAN's structures, in VASP, 3 runs (336 atoms): 3,477 to 4,065 s each on 32 vCPUs (AMD EPYC, Intel Xeon).", "PBEsol search for the perfect crystal's volume, in VASP (2 atoms): 14 s on 16 vCPUs (AMD EPYC).", "PBEsol single points on r²SCAN's structures, in VASP, 3 runs (336 atoms): 431 to 664 s each on 32 vCPUs (AMD EPYC, Intel Xeon)."]}